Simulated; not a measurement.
{"formula": "Ti3Ni7P4", "space_group": "C2/m", "property": "orbital make-up of the electronic states", "method": {"name": "r²SCAN, with Löwdin's projections of the states", "program": "our DFT code", "known_error": "In our tests on 61 crystals, our DFT code and VASP agreed within 0.05 eV on a centre and 1 point on a share nine times in ten, but another choice of orbitals often changes a share by 10 to 60% of itself, and typically moves a centre by 0.1 eV, or by 0.3 for an early metal's d and 0.7 for a metal's p."}, "notes": ["Our DFT code projects the states on free atoms' orbitals, made orthogonal by Löwdin's method, and our own script averages over energy, so counts and shares are approximate.", "A shell's centre is the mean energy of the middle 80% of its filled states, over all its element's atoms, and its marks are the means around their 10% and 90% points. Its count includes its share of the bonds, so a formally empty shell has one too.", "Energies are from the Fermi level, and states are counted down to −12 eV, or −17 for Ti 3d and P 3p. A shell may have gaps between its marks, so its centre is a mean and needn't be a level. Weight in a distant band can pull a mark far out, and the centre too.", "Densities of states are of both spins, and are converged to about 5%, except beside narrow peaks and in dips. Those at the Fermi level are averaged over about 0.1 eV, so beside a steep edge they take in its tail.", "The rest of the states lies in shells that aren't named, such as most elements' outer s, or in no orbital, as between the atoms. Most metals' empty p shells aren't projected on, so their neighbours' counts and shares take in part of that weight."], "structure": {"cell": {"a": 13.511, "b": 3.561, "c": 8.341, "beta": 124.83}, "sites": [["Ti", "2a", 0, 0, 0], ["Ti", "4i", 0.3197, 0, 0.3225], ["Ni", "2c", 0, 0, 0.5], ["Ni", "4i", 0.1692, 0, 0.4305], ["Ni", "4i", 0.3106, 0, 0.9792], ["Ni", "4i", 0.4875, 0, 0.7041], ["P", "4i", 0.1082, 0, 0.8227], ["P", "4i", 0.3397, 0, 0.7453]], "relaxed_in": "r²SCAN", "starting_structure": "a guess, made by putting other elements into another crystal's structure, and relaxing or resizing it with learned potentials"}, "values": {"filled_shells": {"Ti 3d": {"electrons_per_atom": 3.0, "centre_eV": -2.56, "lower_mark_eV": -6.6, "upper_mark_eV": -0.4}, "Ni 3d": {"electrons_per_atom": 8.8, "centre_eV": -2.62, "lower_mark_eV": -4.7, "upper_mark_eV": -1.0}, "P 3p": {"electrons_per_atom": 3.9, "centre_eV": -5.54, "lower_mark_eV": -7.5, "upper_mark_eV": -1.9}}, "states_at_the_fermi_level_per_eV_per_atom": 0.52, "mean_states_per_eV_per_atom_in_ranges_from_the_fermi_level": {"−1.5 to 0 eV": 0.74, "−0.3 to 0 eV": 0.59, "0 to 0.3 eV": 0.56, "0 to 1.5 eV": 0.63}, "shares_at_the_fermi_level_percent": {"Ni 3d": 48, "Ti 3d": 35, "P 3p": 9, "the rest": 8}, "states_at_the_fermi_level_per_eV_per_atom_of_its_element": {"Ti 3d": 0.84, "Ni 3d": 0.5, "P 3p": 0.16}}, "ground_state": {"method": "r²SCAN", "program": "our DFT code", "energy_above_hull_meV_per_atom": 0, "magnetic_order": "none"}, "notes_on_the_results": {"notes": ["Within 1.5 eV of the Fermi level the density of states, per eV and atom and averaged over about 0.1 eV, is highest (1.25) at the lower end of that range. Within 1.5 eV of the Fermi level it is lowest (0.35) at +0.45 eV."]}, "run_times": {"this_property": ["Our DFT code, r²SCAN single point with density of states (14 atoms, 11×11×11 k-mesh, 20×20×20 k-mesh for the density of states): 10 min on 16 vCPUs (AMD EPYC)."]}}